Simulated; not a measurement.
{"material": "P-3m1 CaMg₂Sb₂(0001) on P6₃/mmc BaAgSb(11-20)", "family": "junctions of semiconductors and insulators", "design": {"substrate": "BaAgSb", "film": "CaMg2Sb2", "fit": 1}, "method": "One abrupt interface between two stoichiometric slabs in vacuum, at 0 K, with the film strained to the substrate. Indices are on the axes of each space group's standard setting. Each crystal was relaxed beforehand in r²SCAN+rVV10 in VASP. The learned potential PET-MAD ranked its faces and endings, and with D3 chose the arrangement, and but for magnetic metals and some other magnets set the film's thinning and inner displacements and each slab's far face, which DFT holds as they are. r²SCAN+rVV10 in our DFT code (PAW, 480 eV, dipole correction) relaxed up to 6 Å on each side of the interface, and the same atoms of each slab alone, for up to three pairs of endings. The values are those of the pair with the highest work of separation less the cost of its two cuts, which is the potential's less what the bare slabs gain in DFT. Band edges are those of the unstrained bulk crystals in HSE06, plus any spin–orbit shift from r²SCAN in VASP, lined up by the atoms' potentials in each slab's middle, and followed to the interface along any field there.", "check_against_measurements": {"summary": "The valence offsets were compared with published measurements on 103 pairs, whatever face was measured, and the conduction offsets on 40, many of them derived from measured gaps. They were 0.91 and 0.93 eV off (root mean square). Half of the valence offsets were within 0.38 eV, but 19 missed by over 1 eV, and the worst by 3.9 eV. Sorted afterwards, those with a face that is said to be made neutral by a partly filled plane, or with a warning of a field, did no better than predicting no change, and those with a gap of over 6 eV were about 1.2 eV off. The work and the dipole are unchecked. About a fifth of the library was added after this comparison: most of its magnets, ordered alloys and semimetals, every crystal of over 24 atoms, and those with Pr, Nd or a noble gas.", "properties": {"valence offset": {"bar": "missed, with a mean error in a change of 0.92 eV, against a bar of 0.35 and 1.76 for predicting no change", "least_change_taken_as_resolved": "0.95 eV"}, "conduction offset": {"bar": "missed, with a mean error in a change of 0.70 eV, against a bar of 0.35 and 1.42 for predicting no change", "least_change_taken_as_resolved": "0.95 eV"}}}, "warnings": ["Nothing tests how far the two crystals would react in time, or whether this interface could be grown. Other faces, endings or oxygen contents can give very different values."], "substrate": {"formula": "BaAgSb", "space_group": "P6_3/mmc", "lattice_lengths_A": [4.844, 4.844, 9.208], "face": "(11-20)", "cells_in_the_ending": 1, "outer_planes_before_relaxing": "Ba₂Ag₂Sb₂, Ba₂Ag₂Sb₂ at 2.4 Å", "on_the_relaxed_bare_face": "each element's outermost atom lies at a depth of 0.0 Å for Sb, 0.2 Å for Ba and 0.4 Å for Ag", "hse06_gap_eV": 0.35, "r2scan_rvv10_gap_without_spin_orbit_coupling_eV": 0.26, "spin_orbit_coupling_included": true, "bare_ionisation_energy_eV": 3.38, "bare_electron_affinity_eV": 3.02}, "film": {"formula": "CaMg2Sb2", "space_group": "P-3m1", "lattice_lengths_A": [4.652, 4.652, 7.538], "face": "(0001)", "cells_in_the_ending": 1, "outer_planes_before_relaxing": "Mg, Sb at 0.9 Å, Ca at 2.8 Å", "on_the_relaxed_bare_face": "each element's outermost atom lies at a depth of 0.0 Å for Mg, 0.5 Å for Sb and 2.5 Å for Ca", "note": "The lattice lengths are the unstrained crystal's, and the bare levels the strained film's.", "hse06_gap_eV": 1.17, "r2scan_rvv10_gap_without_spin_orbit_coupling_eV": 1.15, "spin_orbit_coupling_included": true, "bare_ionisation_energy_eV": 4.07, "bare_electron_affinity_eV": 2.89}, "fit": "4 cells of CaMg₂Sb₂(0001) on 1 of BaAgSb(11-20), with [1-100] along [1-100], in 77.3 Å² and 120 atoms; the film is strained by +4.1% and −1.0% in the plane and −0.8% along its normal", "values": {"valence_offset_eV": -0.6, "conduction_offset_eV": 0.22, "work_of_separation_J_per_m2": 0.9, "shortest_distance_across_A": 2.81, "interface_dipole_eV": 0.09, "alignment": "straddling (type I), with the lower conduction edge in BaAgSb and the higher valence edge in BaAgSb"}, "standard_errors": {}, "definitions": {"valence_offset_eV": "The film's valence edge less the substrate's.", "conduction_offset_eV": "The film's conduction edge less the substrate's.", "work_of_separation_J_per_m2": "The energy to part the interface into two relaxed slabs, with the film still strained.", "shortest_distance_across_A": "The shortest distance between an atom of the substrate and one of the film.", "interface_dipole_eV": "How far joining raises the film's levels against the substrate's, from where a common vacuum level puts them."}, "search": ["the learned potential PET-MAD, with D3's dispersion, relaxed 32 placings, and has a work of separation of 0.97 J/m² for this one", "BaAgSb ends, before relaxing and in one cell of its face, in Ba₂Ag₂Sb₂, Ba₂Ag₂Sb₂ at 2.4 Å", "CaMg₂Sb₂ ends, before relaxing and in one cell of its face, in Mg, Sb at 0.9 Å, Ca at 2.8 Å"], "other_endings": [], "bonding": "shortest distance across 2.81 Å (Mg–Sb, the film's atom first); contacts within 1.17 times their covalent radii and 0.7 Å of both atoms' shortest: Mg–Sb 3.9 per nm² at 2.81–2.95 Å, Sb–Ag 1.3 per nm² at 2.84 Å, Mg–Ag 3.9 per nm² at 2.99–3.19 Å", "structure": {"cell_A": [[8.39, 0.0, 0.0], [0.0, 9.208, 0.0], [0.0, 0.0, 57.6]], "symbols": "Ba Ba Ag Ag Sb Sb Ba Ba Ag Ag Sb Sb Ba Ba Ag Ag Sb Sb Ba Ba Ag Ag Sb Sb Ba Ba Ag Ag Sb Sb Ba Ba Ag Ag Sb Sb Ba Ba Ag Ag Sb Sb Ba Ba Ag Ag Sb Sb Ba Ba Ag Ag Sb Sb Ba Ba Ag Ag Sb Sb Mg Sb Ca Sb Mg Mg Sb Ca Sb Mg Mg Sb Ca Sb Mg Mg Sb Ca Sb Mg Mg Sb Ca Sb Mg Mg Sb Ca Sb Mg Mg Sb Ca Sb Mg Mg Sb Ca Sb Mg Mg Sb Ca Sb Mg Mg Sb Ca Sb Mg Mg Sb Ca Sb Mg Mg Sb Ca Sb Mg", "substrate_atoms": 60, "positions_from_the_learned_potential_A": [[4.2, 9.21, 6.85], [4.19, 4.61, 6.85], [1.06, 2.3, 7.11], [7.33, 6.89, 7.11], [1.6, 6.9, 6.67], [6.8, 2.31, 6.67], [8.39, 9.21, 9.2], [8.39, 4.6, 9.21], [5.69, 2.3, 9.2], [2.7, 6.91, 9.2], [5.54, 6.91, 9.19], [2.85, 2.3, 9.19], [4.2, 0.0, 11.64], [4.2, 4.6, 11.64], [1.4, 2.3, 11.64], [6.99, 6.91, 11.64], [1.4, 6.91, 11.64], [6.99, 2.3, 11.64], [8.39, 0.0, 14.06], [8.39, 4.6, 14.06], [5.59, 2.3, 14.06], [2.8, 6.91, 14.06], [5.59, 6.91, 14.06], [2.8, 2.3, 14.06], [4.2, 0.0, 16.48], [4.2, 4.6, 16.48], [1.4, 2.3, 16.48], [6.99, 6.91, 16.48], [1.4, 6.91, 16.48], [6.99, 2.3, 16.48], [8.39, 0.0, 18.9], [8.39, 4.6, 18.9], [5.59, 2.3, 18.9], [2.8, 6.91, 18.9], [5.59, 6.91, 18.9], [2.8, 2.3, 18.9], [4.2, 0.0, 21.32], [4.2, 4.6, 21.32], [1.4, 2.3, 21.32], [6.99, 6.91, 21.32], [1.4, 6.91, 21.32], [6.99, 2.3, 21.32], [8.39, 0.0, 23.75], [8.39, 4.6, 23.75], [5.59, 2.3, 23.75], [2.8, 6.91, 23.75], [5.59, 6.91, 23.75], [2.8, 2.3, 23.75], [4.19, 9.2, 26.19], [4.19, 4.61, 26.2], [1.35, 2.31, 26.09], [7.05, 6.89, 26.08], [1.41, 6.9, 26.21], [6.98, 2.3, 26.23], [8.3, 0.01, 28.62], [8.28, 4.58, 28.64], [5.55, 2.3, 28.69], [2.81, 6.9, 28.7], [5.61, 6.92, 28.41], [2.8, 2.29, 28.45], [5.48, 4.6, 50.93], [6.92, 2.29, 50.38], [4.09, 2.29, 48.44], [5.48, 4.59, 46.64], [6.91, 2.29, 45.73], [5.47, 4.59, 43.74], [6.9, 2.29, 42.83], [4.09, 2.29, 41.0], [5.48, 4.59, 39.17], [6.91, 2.29, 38.26], [5.47, 4.59, 36.27], [6.91, 2.29, 35.4], [4.08, 2.29, 33.62], [5.52, 4.55, 31.82], [6.92, 2.28, 31.27], [5.48, 9.2, 50.93], [6.92, 6.9, 50.38], [4.09, 6.9, 48.44], [5.48, 9.2, 46.64], [6.91, 6.89, 45.73], [5.47, 9.2, 43.74], [6.9, 6.9, 42.83], [4.09, 6.9, 41.0], [5.48, 9.2, 39.17], [6.91, 6.89, 38.26], [5.47, 9.2, 36.27], [6.92, 6.89, 35.33], [4.03, 6.89, 33.49], [5.51, 0.03, 31.84], [6.75, 6.9, 30.97], [1.28, 6.9, 50.93], [2.72, 4.59, 50.38], [8.28, 4.59, 48.44], [1.28, 6.89, 46.64], [2.72, 4.59, 45.73], [1.28, 6.9, 43.74], [2.71, 4.59, 42.83], [8.29, 4.59, 41.0], [1.28, 6.89, 39.17], [2.72, 4.59, 38.26], [1.28, 6.9, 36.27], [2.71, 4.61, 35.36], [8.35, 4.59, 33.55], [1.39, 6.89, 31.14], [3.0, 4.32, 30.57], [1.28, 2.29, 50.93], [2.72, 9.2, 50.38], [8.28, 9.2, 48.44], [1.28, 2.29, 46.64], [2.72, 9.2, 45.73], [1.28, 2.29, 43.74], [2.71, 9.2, 42.83], [8.29, 9.2, 41.0], [1.28, 2.29, 39.17], [2.72, 9.2, 38.26], [1.28, 2.29, 36.27], [2.71, 9.18, 35.36], [8.34, 9.2, 33.56], [1.25, 2.28, 31.81], [3.01, 0.26, 30.56]], "relaxed_positions_A": [[4.2, 9.21, 6.85], [4.19, 4.61, 6.85], [1.06, 2.3, 7.11], [7.33, 6.89, 7.11], [1.6, 6.9, 6.67], [6.8, 2.31, 6.67], [8.39, 9.21, 9.2], [8.39, 4.6, 9.21], [5.69, 2.3, 9.2], [2.7, 6.91, 9.2], [5.54, 6.91, 9.19], [2.85, 2.3, 9.19], [4.2, 0.0, 11.64], [4.2, 4.6, 11.64], [1.4, 2.3, 11.64], [6.99, 6.91, 11.64], [1.4, 6.91, 11.64], [6.99, 2.3, 11.64], [8.39, 0.0, 14.06], [8.39, 4.6, 14.06], [5.59, 2.3, 14.06], [2.8, 6.91, 14.06], [5.59, 6.91, 14.06], [2.8, 2.3, 14.06], [4.2, 0.0, 16.48], [4.2, 4.6, 16.48], [1.4, 2.3, 16.48], [6.99, 6.91, 16.48], [1.4, 6.91, 16.48], [6.99, 2.3, 16.48], [8.39, 0.0, 18.9], [8.39, 4.6, 18.9], [5.59, 2.3, 18.9], [2.8, 6.91, 18.9], [5.59, 6.91, 18.9], [2.8, 2.3, 18.9], [4.2, 0.0, 21.32], [4.2, 4.6, 21.32], [1.4, 2.3, 21.32], [6.99, 6.91, 21.32], [1.4, 6.91, 21.32], [6.99, 2.3, 21.32], [8.39, 0.0, 23.75], [8.39, 4.6, 23.75], [5.59, 2.3, 23.75], [2.8, 6.91, 23.75], [5.59, 6.91, 23.75], [2.8, 2.3, 23.75], [4.18, 9.19, 26.17], [4.18, 4.62, 26.17], [1.35, 2.3, 26.1], [7.04, 6.9, 26.09], [1.41, 6.9, 26.22], [6.98, 2.3, 26.25], [8.31, -0.01, 28.61], [8.31, 4.61, 28.61], [5.54, 2.3, 28.65], [2.83, 6.9, 28.7], [5.61, 6.9, 28.4], [2.8, 2.3, 28.44], [5.49, 4.59, 50.95], [6.93, 2.29, 50.4], [4.1, 2.29, 48.46], [5.49, 4.59, 46.66], [6.92, 2.29, 45.75], [5.48, 4.59, 43.77], [6.91, 2.29, 42.86], [4.1, 2.29, 41.02], [5.49, 4.59, 39.19], [6.92, 2.29, 38.28], [5.48, 4.59, 36.29], [6.92, 2.29, 35.42], [4.08, 2.29, 33.63], [5.55, 4.53, 31.83], [6.96, 2.29, 31.29], [5.49, 9.2, 50.95], [6.93, 6.9, 50.4], [4.1, 6.89, 48.46], [5.49, 9.2, 46.66], [6.92, 6.89, 45.75], [5.48, 9.2, 43.77], [6.91, 6.89, 42.86], [4.1, 6.89, 41.02], [5.49, 9.2, 39.19], [6.92, 6.89, 38.28], [5.48, 9.2, 36.29], [6.92, 6.89, 35.35], [4.03, 6.89, 33.48], [5.54, 0.05, 31.84], [6.74, 6.9, 30.97], [1.29, 6.9, 50.95], [2.73, 4.59, 50.4], [8.29, 4.59, 48.46], [1.29, 6.89, 46.66], [2.73, 4.59, 45.75], [1.29, 6.89, 43.77], [2.72, 4.59, 42.86], [8.3, 4.59, 41.02], [1.29, 6.89, 39.19], [2.73, 4.59, 38.28], [1.29, 6.89, 36.29], [2.72, 4.61, 35.38], [8.35, 4.59, 33.58], [1.42, 6.9, 31.16], [3.01, 4.33, 30.57], [1.29, 2.29, 50.95], [2.73, 9.2, 50.4], [8.29, 9.2, 48.46], [1.29, 2.29, 46.66], [2.73, 9.19, 45.75], [1.29, 2.29, 43.77], [2.72, 9.2, 42.86], [8.3, 9.2, 41.02], [1.29, 2.29, 39.19], [2.73, 9.19, 38.28], [1.29, 2.29, 36.29], [2.72, 9.18, 35.38], [8.35, 9.2, 33.58], [1.27, 2.29, 31.84], [3.01, 0.26, 30.56]], "largest_force_eV_per_A": 0.031}, "run_times": ["structure search with the learned potential PET-MAD and D3 (120 atoms): 151 s on 16 vCPUs (AMD EPYC).", "r²SCAN+rVV10 potentials and edges of a bulk crystal in our DFT code, 2 runs (5 to 6 atoms): 6 s each on 16 vCPUs (AMD EPYC, Intel Xeon).", "HSE06 band edges of a bulk crystal in our DFT code, 2 runs (5 to 6 atoms): 7 to 11 s each on 16 vCPUs (AMD EPYC).", "r²SCAN+rVV10 relaxation of a slab in our DFT code, 3 runs (60 to 120 atoms): 52 to 145 s each on 16 vCPUs (AMD EPYC, Intel Xeon).", "r²SCAN+rVV10 single point of a slab in our DFT code, 3 runs (60 to 120 atoms): 37 to 280 s each on 16 vCPUs (AMD EPYC, Intel Xeon)."]}